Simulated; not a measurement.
{"material": "P6₃/mmc Hf(0001) on P-3m1 Ba₃MgNb₂O₉(0001)", "family": "metals on semiconductors and insulators", "design": {"substrate": "Ba3MgNb2O9", "film": "Hf", "fit": 1}, "method": "One abrupt interface between two stoichiometric slabs in vacuum, at 0 K, with the film strained to the substrate. Indices are on the axes of each space group's standard setting. Each crystal was relaxed beforehand in r²SCAN+rVV10 in VASP. The learned potential PET-MAD ranked its faces and endings, and with D3 chose the arrangement, and but for magnetic metals and some other magnets set the film's thinning and inner displacements and each slab's far face, which DFT holds as they are. r²SCAN+rVV10 in our DFT code (PAW, 480 eV, dipole correction) relaxed up to 6 Å on each side of the interface, and the same atoms of each slab alone, for up to three pairs of endings. The values are those of the pair with the highest work of separation less the cost of its two cuts, which is the potential's less what the bare slabs gain in DFT. Band edges are those of the unstrained bulk crystals in HSE06, plus any spin–orbit shift from r²SCAN in VASP, lined up by the atoms' potentials in each slab's middle, and followed to the interface along any field there.", "check_against_measurements": {"summary": "The barriers were compared with published measurements on 249 pairs, whatever face was measured and with a pair's two barriers related by its measured gap, and were 0.45 eV off for electrons and 0.53 for holes (root mean square), with the largest misses on wide gaps. Their differences between two substrates under one metal beat predicting none, though for electrons only narrowly without the gaps of over 5 eV, but those between two metals on one substrate didn't: they were 0.44 eV off against 0.38, though 70% of those measured at 0.2 eV or more had the right sign. The works were compared with those of 62 pairs, mostly from liquid drops on ceramics or glass and then raised by 28% (the median by which the solid metals' calculated surface energies exceed their liquids' measured surface tensions), and were 0.76 J/m² too high on average, most of all on nitrides, SiC and diamond, and their differences were worse than predicting none (1.04 against 0.54 J/m²). The dipole is unchecked. Where two metals' barriers were calculated to differ by 0.65 eV or more, the measured difference was typically a third of that, so a ranking of metals is the calculation's, and may not hold in real contacts. The 25 electron barriers that were calculated at 0.6 eV or less, with 1.5 eV or more for holes, were 0.5 eV too low on average. About a fifth of the library was added after this comparison: most of its magnets, ordered alloys and semimetals, every crystal of over 24 atoms, and those with Pr, Nd or a noble gas. Eleven electron barriers with those metals, seven of them Cr's, were then 0.77 eV off, or 0.43 without Cr on BN, which was 2.2 eV too low. Three more were stopped unfinished.", "properties": {"electron barrier": {"bar": "missed, with an error in a change of substrate of 0.63 eV, against a bar of 0.40 and 1.31 for predicting no change", "least_change_taken_as_resolved": "0.65 eV"}, "hole barrier": {"bar": "missed, with an error in a change of substrate of 0.80 eV, against a bar of 0.40 and 1.71 for predicting no change", "least_change_taken_as_resolved": "0.8 eV"}}, "failed": {"a barrier's change between two metals on one substrate": "an error of 0.44 eV, against a bar of 0.40 and 0.38 for predicting no change", "work of separation": "an error in a change of 1.04 J/m², against a bar of 0.45 and 0.54 for predicting no change"}}, "known_limit": "Against measurements of liquid metals on crystals with a gap, this method's works of separation did worse than predicting no change. They are those of ideal, clean faces, and can be many times the measured ones, above all on diamond, SiC and nitrides.", "warnings": ["Nothing tests how far the two crystals would react in time, or whether this interface could be grown. Other faces, endings or oxygen contents can give very different values."], "caution": "Some of these results are doubtful; see the notes after them.", "substrate": {"formula": "Ba3MgNb2O9", "space_group": "P-3m1", "lattice_lengths_A": [5.762, 5.762, 7.072], "face": "(0001)", "cells_in_the_ending": 2, "outer_planes_before_relaxing": "Mg, Ba₂O₆ at 1.2 Å, Nb₂ at 2.3 Å", "on_the_relaxed_bare_face": "each element's outermost atom lies at a depth of 0.0 Å for Mg, 0.5 Å for O, 0.7 Å for Ba and 1.7 Å for Nb", "hse06_gap_eV": 4.26, "r2scan_rvv10_gap_without_spin_orbit_coupling_eV": 3.29, "spin_orbit_coupling_included": true, "bare_ionisation_energy_eV": 4.91, "bare_electron_affinity_eV": 0.65}, "film": {"formula": "Hf", "space_group": "P6_3/mmc", "lattice_lengths_A": [3.183, 3.183, 5.022], "face": "(0001)", "cells_in_the_ending": 1, "outer_planes_before_relaxing": "Hf, Hf at 2.5 Å", "note": "The lattice lengths are the unstrained crystal's, and the bare levels the strained film's.", "bare_work_function_eV": 4.43}, "fit": "6 cells of Hf(0001) on 2 of Ba₃MgNb₂O₉(0001), with [1-100] along [2-1-10], in 57.5 Å² and 120 atoms; the film is strained by +4.5% and +4.5% in the plane and −1.7% along its normal", "values": {"electron_barrier_eV": 0.2, "hole_barrier_eV": 4.06, "work_of_separation_J_per_m2": 1.31, "shortest_distance_across_A": 2.08, "interface_dipole_eV": 3.58}, "standard_errors": {}, "definitions": {"electron_barrier_eV": "The substrate's conduction edge less the Fermi level.", "hole_barrier_eV": "The Fermi level less the substrate's valence edge.", "work_of_separation_J_per_m2": "The energy to part the interface into two relaxed slabs, with the film still strained.", "shortest_distance_across_A": "The shortest distance between an atom of the substrate and one of the film.", "interface_dipole_eV": "How far joining raises the film's levels against the substrate's, from where a common vacuum level puts them."}, "search": ["the learned potential PET-MAD, with D3's dispersion, relaxed 32 placings, and has a work of separation of 1.39 J/m² for this one", "Ba₃MgNb₂O₉(0001) is made neutral by a partly filled outer plane, and ends, before relaxing and in 2 cells of its face, in Mg, Ba₂O₆ at 1.2 Å, Nb₂ at 2.3 Å", "Hf ends, before relaxing and in one cell of its face, in Hf, Hf at 2.5 Å"], "other_endings": [], "bonding": "shortest distance across 2.08 Å (Hf–O, the film's atom first); contacts within 1.17 times their covalent radii and 0.7 Å of both atoms' shortest: Hf–O 5.2 per nm² at 2.08–2.20 Å, Hf–Mg 3.5 per nm² at 2.82–3.40 Å, Hf–Ba 3.5 per nm² at 3.36–3.52 Å", "structure": {"cell_A": [[-2.881, 4.99, 0.0], [-8.643, -4.99, 0.0], [0.0, 0.0, 46.08]], "symbols": "Mg Ba Ba O O O O O O Nb Nb Ba O O O Ba O O O Nb Nb O O O O O O Ba Ba Mg Mg Ba Ba O O O O O O Nb Nb Ba O O O Ba O O O Nb Nb O O O O O O Ba Ba Mg Mg Ba Ba O O O O O O Nb Nb Ba O O O Ba O O O Nb Nb O O O O O O Ba Ba Mg Hf Hf Hf Hf Hf Hf Hf Hf Hf Hf Hf Hf Hf Hf Hf Hf Hf Hf Hf Hf Hf Hf Hf Hf Hf Hf Hf Hf Hf Hf", "substrate_atoms": 90, "positions_from_the_learned_potential_A": [[-8.64, -4.99, 6.97], [-3.04, 1.57, 7.74], [-5.62, -3.24, 7.64], [-5.78, 1.7, 7.78], [-4.38, 4.12, 7.56], [-4.29, -0.86, 7.77], [-8.65, -3.25, 7.55], [-7.24, -0.86, 7.75], [-10.01, -0.86, 7.55], [-2.91, -1.68, 8.66], [-8.6, -1.64, 8.65], [-11.52, 0.0, 10.14], [-1.48, 2.47, 9.94], [-4.28, 2.51, 9.98], [-2.85, 0.03, 9.98], [-5.77, -0.0, 9.93], [-4.34, -2.5, 9.99], [-7.22, -2.53, 9.94], [-8.68, -0.0, 9.95], [-2.88, 1.66, 11.23], [-5.75, -3.32, 11.24], [-2.88, 3.28, 12.29], [-4.28, 0.85, 12.29], [-1.48, 0.85, 12.29], [-5.76, -1.71, 12.29], [-7.16, -4.14, 12.29], [-7.24, 0.85, 12.29], [-5.76, 3.33, 12.34], [-8.64, -1.66, 12.34], [0.0, 0.0, 13.52], [-5.76, -0.0, 13.52], [-2.88, 1.66, 14.7], [-5.76, -3.33, 14.7], [-5.76, 1.71, 14.75], [-4.36, 4.14, 14.75], [-4.28, -0.85, 14.75], [-8.64, -3.28, 14.75], [-7.24, -0.85, 14.75], [-10.04, -0.85, 14.75], [-5.76, 3.33, 15.79], [-8.64, -1.66, 15.79], [0.0, 0.0, 17.06], [-1.44, 2.49, 17.06], [-4.32, 2.49, 17.06], [-2.88, -0.0, 17.06], [-5.76, -0.0, 17.06], [-7.2, 2.49, 17.06], [-7.2, -2.49, 17.06], [-8.64, -0.0, 17.06], [-2.88, 1.66, 18.32], [-5.76, -3.33, 18.32], [-2.88, 3.28, 19.36], [-4.28, 0.85, 19.36], [-1.48, 0.85, 19.36], [-5.76, -1.71, 19.36], [-7.16, -4.14, 19.36], [-7.24, 0.85, 19.36], [-5.76, 3.33, 19.41], [-8.64, -1.66, 19.41], [0.0, 0.0, 20.59], [-5.76, -0.0, 20.59], [-2.88, 1.66, 21.77], [-5.76, -3.33, 21.77], [-5.76, 1.71, 21.82], [-4.36, 4.14, 21.82], [-4.28, -0.85, 21.82], [-8.64, -3.28, 21.82], [-7.24, -0.85, 21.82], [-10.04, -0.85, 21.82], [-2.89, -1.66, 22.86], [-8.66, -1.67, 22.86], [-0.02, 0.01, 24.12], [-1.4, 2.39, 24.16], [-4.32, 2.45, 24.21], [-2.91, -0.02, 24.24], [-5.78, 0.02, 23.95], [-7.2, 2.44, 24.01], [-7.24, -2.5, 24.18], [-8.77, 0.0, 24.17], [-2.84, 1.75, 25.5], [-5.72, -3.25, 25.36], [-2.7, 3.41, 26.26], [-4.24, 1.24, 26.92], [-1.56, 0.82, 26.81], [-5.48, -1.51, 26.1], [-6.92, -3.69, 26.89], [-7.14, 0.84, 26.21], [-2.87, -1.62, 26.33], [-8.68, -1.54, 26.43], [-5.73, -0.01, 27.22], [-9.84, -1.66, 39.11], [-8.88, 0.0, 36.76], [-9.84, -1.66, 34.23], [-8.94, 0.08, 31.87], [-9.94, -1.55, 29.65], [-4.08, 1.67, 39.11], [-3.12, 3.33, 36.76], [-4.08, 1.67, 34.23], [-3.35, 3.38, 31.71], [-4.14, 1.56, 29.06], [-1.2, 0.01, 39.11], [-8.88, -3.32, 36.76], [-1.2, 0.01, 34.23], [-8.8, -3.42, 31.68], [-1.18, 0.32, 28.79], [-6.96, 0.01, 39.11], [-6.0, 1.67, 36.76], [-6.96, 0.01, 34.23], [-5.85, 1.59, 31.84], [-7.05, -0.01, 29.71], [-4.08, -1.66, 39.11], [-3.12, 0.0, 36.76], [-4.08, -1.66, 34.23], [-3.01, 0.22, 31.69], [-4.06, -1.7, 29.66], [-6.96, -3.32, 39.11], [-6.0, -1.66, 36.76], [-6.96, -3.32, 34.23], [-6.06, -1.8, 31.83], [-6.83, -3.5, 28.92]], "relaxed_positions_A": [[-8.64, -4.99, 6.97], [-3.04, 1.57, 7.74], [-5.62, -3.24, 7.64], [-5.78, 1.7, 7.78], [-4.38, 4.12, 7.56], [-4.29, -0.86, 7.77], [-8.65, -3.25, 7.55], [-7.24, -0.86, 7.75], [-10.01, -0.86, 7.55], [-2.91, -1.68, 8.66], [-8.6, -1.64, 8.65], [-11.52, 0.0, 10.14], [-1.48, 2.47, 9.94], [-4.28, 2.51, 9.98], [-2.85, 0.03, 9.98], [-5.77, -0.0, 9.93], [-4.34, -2.5, 9.99], [-7.22, -2.53, 9.94], [-8.68, -0.0, 9.95], [-2.88, 1.66, 11.23], [-5.75, -3.32, 11.24], [-2.88, 3.28, 12.29], [-4.28, 0.85, 12.29], [-1.48, 0.85, 12.29], [-5.76, -1.71, 12.29], [-7.16, -4.14, 12.29], [-7.24, 0.85, 12.29], [-5.76, 3.33, 12.34], [-8.64, -1.66, 12.34], [0.0, 0.0, 13.52], [-5.76, 0.0, 13.52], [-2.88, 1.66, 14.7], [-5.76, -3.33, 14.7], [-5.76, 1.71, 14.75], [-4.36, 4.14, 14.75], [-4.28, -0.85, 14.75], [-8.64, -3.28, 14.75], [-7.24, -0.85, 14.75], [-10.04, -0.85, 14.75], [-5.76, 3.33, 15.79], [-8.64, -1.66, 15.79], [0.0, 0.0, 17.06], [-1.44, 2.49, 17.06], [-4.32, 2.49, 17.06], [-2.88, 0.0, 17.06], [-5.76, 0.0, 17.06], [-7.2, 2.49, 17.06], [-7.2, -2.49, 17.06], [-8.64, 0.0, 17.06], [-2.88, 1.66, 18.32], [-5.76, -3.33, 18.32], [-2.88, 3.28, 19.36], [-4.28, 0.85, 19.36], [-1.48, 0.85, 19.36], [-5.76, -1.71, 19.36], [-7.16, -4.14, 19.36], [-7.24, 0.85, 19.36], [-5.76, 3.33, 19.41], [-8.64, -1.66, 19.41], [0.0, 0.0, 20.59], [-5.76, 0.0, 20.59], [-2.88, 1.66, 21.77], [-5.76, -3.33, 21.77], [-5.76, 1.71, 21.82], [-4.36, 4.14, 21.82], [-4.28, -0.85, 21.82], [-8.64, -3.28, 21.82], [-7.24, -0.85, 21.82], [-10.04, -0.85, 21.82], [-2.9, -1.67, 22.87], [-8.67, -1.68, 22.87], [-0.03, 0.0, 24.13], [-1.42, 2.39, 24.15], [-4.33, 2.43, 24.21], [-2.9, -0.03, 24.23], [-5.78, 0.01, 23.95], [-7.21, 2.45, 23.99], [-7.25, -2.51, 24.17], [-8.78, -0.0, 24.15], [-2.85, 1.74, 25.51], [-5.73, -3.26, 25.38], [-2.72, 3.39, 26.28], [-4.22, 1.21, 26.92], [-1.54, 0.82, 26.79], [-5.48, -1.52, 26.09], [-6.89, -3.7, 26.89], [-7.12, 0.84, 26.16], [-2.87, -1.64, 26.35], [-8.7, -1.56, 26.42], [-5.75, -0.02, 27.24], [-9.8, -1.64, 39.07], [-8.84, 0.02, 36.71], [-9.8, -1.64, 34.19], [-8.93, 0.1, 31.88], [-9.74, -1.55, 29.62], [-4.04, 1.69, 39.07], [-3.08, 3.35, 36.71], [-4.04, 1.69, 34.19], [-3.23, 3.38, 31.67], [-4.09, 1.56, 29.09], [-1.16, 0.02, 39.07], [-8.84, -3.3, 36.71], [-1.15, 0.03, 34.19], [-8.77, -3.37, 31.71], [-1.11, 0.33, 28.77], [-6.92, 0.02, 39.07], [-5.96, 1.69, 36.71], [-6.92, 0.03, 34.19], [-5.76, 1.66, 31.84], [-7.0, 0.06, 29.76], [-4.04, -1.64, 39.07], [-3.08, 0.02, 36.71], [-4.04, -1.64, 34.19], [-2.98, 0.18, 31.69], [-4.05, -1.71, 29.66], [-6.92, -3.3, 39.07], [-5.96, -1.64, 36.71], [-6.92, -3.3, 34.19], [-6.03, -1.79, 31.82], [-6.82, -3.5, 28.96]], "largest_force_eV_per_A": 0.046}, "notes_on_the_results": {"warnings": ["The slab of Ba₃MgNb₂O₉ carries a field, by which its levels are put 0.25 eV lower at the interface than in its middle. The values are less sure for that.", "Ba₃MgNb₂O₉'s bare levels, and so the dipole, are those of its partly filled plane, and may be far from a real surface's. So may the line-up, where the crystals hardly bond."]}, "run_times": ["structure search with the learned potential PET-MAD and D3 (120 atoms): 283 s on 16 vCPUs (AMD EPYC).", "r²SCAN+rVV10 potentials and edges of a bulk crystal in our DFT code (15 atoms): 8 s on 16 vCPUs (AMD EPYC).", "HSE06 band edges of a bulk crystal in our DFT code (15 atoms): 10 s on 16 vCPUs (AMD EPYC).", "r²SCAN+rVV10 relaxation of a slab in our DFT code, 3 runs (30 to 120 atoms): 79 to 583 s each on 16 vCPUs (AMD EPYC).", "r²SCAN+rVV10 single point of a slab in our DFT code, 3 runs (30 to 120 atoms): 61 to 564 s each on 16 vCPUs (AMD EPYC)."]}